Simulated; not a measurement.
{"subject": "Diffusion of the Si vacancy along the (211) twin boundary of WSi2 (C11b)", "series": ["Vacancies, alone or with a guest, diffusing along the (211) twin boundary of WSi2 (C11b), in which the moving element changes", "Diffusion of the Si vacancy along grain boundaries of WSi2 (C11b), in which the boundary changes"], "method": "Plane-wave PAW r²SCAN, at a cutoff of 330 eV, with no spin–orbit coupling, zero-point energy, tunnelling or entropy. The periodic cell has 162 sites and one defect, 8.4 Å from its images. Its size is fixed, as are the atoms at its second boundary, 12.9 Å away. The perfect crystal's cell has 81 sites, and meshes that are about as dense. The perfect crystal's lowest form was also relaxed in r²SCAN in a cell of 432 sites. That changes its lowest energy by -0.47 eV in r²SCAN, -0.40 eV in PBEsol and -0.39 eV in RPBE, and the segregation energies count from there. The perfect crystal's barriers are still the smaller cell's. A learned potential proposed the defect's forms and the hops between them, some of several atoms at once, within about 4.5 Å of the boundary. An optimiser of ours then relaxed on r²SCAN's forces the forms that might be lowest, and the forms and saddles of the lowest routes, aiming at 0.03 eV/Å, on 4 k-points and with a Gaussian smearing of 0.25 eV. Those runs had no spin. Each relaxed hop was traced from end to end, in steps that move no atom by more than about 1 Å, so a short one may have no points but its ends and its top. No frequencies were calculated. Each energy is a single point on 27 k-points, with a search for lower electronic states, extrapolated from a smearing of 0.15 eV. There the program solves a few k-points and interpolates to the rest, and the search's trials take a coarser mesh. The other methods are such single points on r²SCAN's deciding structures, on 27 k-points, scaled to their own volume of WSi2: PBEsol (330 eV, lengths × 0.9988) and RPBE (330 eV, lengths × 1.011). Lengths, charges and moments are r²SCAN's. A route is a chain of hops that carries the defect on without end, at least partly along the named direction, and its migration barrier is its highest point over that defect's lowest form. Either element could hop into the vacancy, making antisites near it (up to three in the search's starts), so the defect is any such group that lacks one Si atom, and it travels whole. Routes that need a second vacancy are left out. The clean boundary has the crystal's composition, and a strongly bound defect may mean that a real one doesn't. Each migration barrier counts from the lowest state in its own cell, so where the boundary binds the mover it can have a higher one than the crystal and still carry more.", "known_errors": "In random cases without a gap, a second search, twice as hard and on another potential, changed the easiest direction's value by 0.03 eV on average (2% of the mean value), and by over 0.1 eV in 4 of 32, and the other direction's by 0.02 eV on average (1% of the mean value), and by over 0.1 eV in 3 of 32. In tests, mostly of metals' grain boundaries, a new search in a cell of about twice the area changed the easiest direction's value by 0.15 eV on average (8% of the mean value), and by over 0.1 eV in 7 of 12, and the other direction's by 0.13 eV on average (6% of the mean value), and by over 0.1 eV in 3 of 11. One ordered boundary or interface at 0 K isn't a real one, which is more disordered and has many routes. In MoSi2 and WSi2 a defect's energy can converge slowly with the cell's size. So a weak binding's sign may differ at a lower coverage. ", "lab_check": "Too few measurements could be compared to pass or fail our migration barriers in conducting compounds. The mean error of r²SCAN was 1.56 eV for 3 loosely measured activation energies of guests in films of TiN (205% of their size, with all of ours too high). Such measurements disagree widely, and a film may have open gaps between its grains.", "clean_boundary": {"method": "r²SCAN", "crystal": "C11b", "disorientation_deg": 42.16, "energy_J_m2": 1.596, "excess_volume_A": 0.22, "work_of_separation_J_m2": 3.33, "roomiest_hole_radius_A": 2.23, "roomiest_hole_radius_in_the_bulk_A": 1.74, "repeat_in_coincidence_cells": 1, "found_by": "A search of 1,173 trials on interatomic potentials, ranked by the learned PET-MAD, varied the grains' slide, the boundary's number of atoms and its repeat, at the crystal's composition. r²SCAN relaxed the lowest candidates, and this is the lowest of those that ended soundly, or the simplest that ties with it."}, "in_the_perfect_crystal": [{"defect": "the Si vacancy", "searched": {"PET-MAD": {"starts": 284, "forms": 251, "paths": 24}, "r²SCAN": {"forms": 8, "paths": 1}}, "forms": [{"form": "A", "emptiest_Si_site_before_it_was_emptied": {"neighbours_A": {"Si": [2.58, 2.63, 2.63, 2.63, 2.63, 3.21, 3.21, 3.21, 3.21], "W": [2.61, 2.61, 2.61, 2.61, 2.61]}, "next_atom_beyond_those_A": 4.12, "Voronoi_volume_A3": 13.4}, "nearest_atom_to_that_site_now_A": 2.44, "over_the_lowest_form_eV": {"r²SCAN": 0.0}}, {"form": "B", "antisites": ["W on Si, 2.6 Å from the empty site"], "element_of_the_empty_site": "W", "emptiest_W_site_before_it_was_emptied": {"neighbours_A": {"Si": [2.61, 2.61, 2.61, 2.61, 2.61, 2.61, 2.61, 2.61, 2.61, 2.61], "W": [3.21, 3.21, 3.21, 3.21]}, "next_atom_beyond_those_A": 4.14, "Voronoi_volume_A3": 13.4}, "nearest_atom_to_that_site_now_A": 2.03, "over_the_lowest_form_eV": {"r²SCAN": 3.32}}, {"form": "C", "antisites": ["Si on W, 2.6 Å from the empty site"], "atoms_between_sites": ["W"], "element_of_the_empty_site": "Si", "emptiest_Si_site_before_it_was_emptied": {"neighbours_A": {"Si": [2.58, 2.63, 2.63, 2.63, 2.63, 3.21, 3.21, 3.21, 3.21], "W": [2.61, 2.61, 2.61, 2.61, 2.61]}, "next_atom_beyond_those_A": 4.12, "Voronoi_volume_A3": 13.4}, "nearest_atom_to_that_site_now_A": 1.93, "host_atoms_well_off_their_sites": 1, "over_the_lowest_form_eV": {"r²SCAN": 3.85}}, {"form": "D", "antisites": ["Si on W, 2.6 Å from the empty site"], "atoms_between_sites": ["W"], "element_of_the_empty_site": "Si", "emptiest_Si_site_before_it_was_emptied": {"neighbours_A": {"Si": [2.58, 2.63, 2.63, 2.63, 2.63, 3.21, 3.21, 3.21, 3.21], "W": [2.61, 2.61, 2.61, 2.61, 2.61]}, "next_atom_beyond_those_A": 4.12, "Voronoi_volume_A3": 13.4}, "nearest_atom_to_that_site_now_A": 1.94, "over_the_lowest_form_eV": {"r²SCAN": 4.35}}, {"form": "E", "antisites": ["Si on W, 2.6 Å from the empty site"], "atoms_between_sites": ["W"], "element_of_the_empty_site": "Si", "emptiest_Si_site_before_it_was_emptied": {"neighbours_A": {"Si": [2.58, 2.63, 2.63, 2.63, 2.63, 3.21, 3.21, 3.21, 3.21], "W": [2.61, 2.61, 2.61, 2.61, 2.61]}, "next_atom_beyond_those_A": 4.12, "Voronoi_volume_A3": 13.4}, "nearest_atom_to_that_site_now_A": 2.13, "over_the_lowest_form_eV": {"r²SCAN": 4.54}}, {"form": "F", "antisites": ["Si on W, 2.6 Å from the empty site"], "atoms_between_sites": ["W"], "element_of_the_empty_site": "Si", "emptiest_Si_site_before_it_was_emptied": {"neighbours_A": {"Si": [2.58, 2.63, 2.63, 2.63, 2.63, 3.21, 3.21, 3.21, 3.21], "W": [2.61, 2.61, 2.61, 2.61, 2.61]}, "next_atom_beyond_those_A": 4.12, "Voronoi_volume_A3": 13.4}, "nearest_atom_to_that_site_now_A": 1.81, "host_atoms_well_off_their_sites": 1, "over_the_lowest_form_eV": {"r²SCAN": 4.54}}, {"form": "G", "antisites": ["Si on W, 2.6 Å from the empty site", "W on Si, 3.2 Å from the empty site"], "element_of_the_empty_site": "Si", "emptiest_Si_site_before_it_was_emptied": {"neighbours_A": {"Si": [2.58, 2.63, 2.63, 2.63, 2.63, 3.21, 3.21, 3.21, 3.21], "W": [2.61, 2.61, 2.61, 2.61, 2.61]}, "next_atom_beyond_those_A": 4.12, "Voronoi_volume_A3": 13.4}, "nearest_atom_to_that_site_now_A": 2.45, "over_the_lowest_form_eV": {"r²SCAN": 4.71}}], "main_hops": [{"hop": 1, "between_forms": ["A", "A"], "atoms_that_move_A": [["Si", 2.33]], "Si_at_the_top": {"neighbours_A": {"W": [2.36, 2.36], "Si": [2.54, 2.54, 2.66, 2.66]}, "next_atom_beyond_those_A": 3.16, "Voronoi_volume_A3": 16.4, "Bader_charge_e": 0.13}, "top_over_its_two_ends_eV": {"r²SCAN": [0.68, 0.68]}, "top_over_the_lowest_form_eV": {"r²SCAN": 0.68}}], "lowest_route_in_any_direction": {"hops_in_a_repeat": 2, "repeat_A": 3.21, "highest_hop": 1, "migration_barrier_eV": {"r²SCAN": 0.68, "PBEsol": 0.67, "RPBE": 0.62}}}], "at_the_boundary": [{"defect": "the Si vacancy", "searched": {"PET-MAD": {"starts": 790, "forms": 257, "paths": 50}, "r²SCAN": {"forms": 8, "paths": 2, "further_tops_looked_at": 4}}, "forms": [{"form": "A", "emptiest_Si_site_before_it_was_emptied": {"height_A": 0.0, "neighbours_A": {"Si": [2.4, 2.4, 2.57, 2.78, 2.78], "W": [2.47, 2.48, 2.48, 2.5]}, "next_atom_beyond_those_A": 3.38, "Voronoi_volume_A3": 13.2}, "nearest_atom_to_that_site_now_A": 2.2, "over_the_lowest_form_eV": {"r²SCAN": 0.0}}, {"form": "B", "emptiest_Si_site_before_it_was_emptied": {"height_A": 1.21, "neighbours_A": {"Si": [2.43, 2.51, 2.62, 2.67, 2.73], "W": [2.48, 2.6, 2.61, 2.67]}, "next_atom_beyond_those_A": 3.06, "Voronoi_volume_A3": 13.9}, "nearest_atom_to_that_site_now_A": 2.3, "over_the_lowest_form_eV": {"r²SCAN": 0.01}}, {"form": "C", "emptiest_Si_site_before_it_was_emptied": {"height_A": 0.0, "neighbours_A": {"Si": [2.57, 2.67, 2.67, 2.73, 2.73], "W": [2.63, 2.63, 2.7, 2.75]}, "next_atom_beyond_those_A": 3.18, "Voronoi_volume_A3": 15.3}, "nearest_atom_to_that_site_now_A": 2.38, "over_the_lowest_form_eV": {"r²SCAN": 0.12}}, {"form": "D", "emptiest_Si_site_before_it_was_emptied": {"height_A": 1.99, "neighbours_A": {"Si": [2.4, 2.58, 2.62, 2.63, 2.64], "W": [2.58, 2.6, 2.61, 2.63, 2.65]}, "next_atom_beyond_those_A": 3.23, "Voronoi_volume_A3": 13.4}, "nearest_atom_to_that_site_now_A": 1.95, "over_the_lowest_form_eV": {"r²SCAN": 0.43}}, {"form": "E", "emptiest_Si_site_before_it_was_emptied": {"height_A": 2.45, "neighbours_A": {"Si": [2.58, 2.59, 2.64, 2.66, 2.78, 3.09, 3.18, 3.2, 3.24], "W": [2.58, 2.61, 2.62, 2.63, 2.74]}, "next_atom_beyond_those_A": 4.09, "Voronoi_volume_A3": 13.9}, "nearest_atom_to_that_site_now_A": 2.42, "over_the_lowest_form_eV": {"r²SCAN": 0.74}}, {"form": "F", "emptiest_Si_site_before_it_was_emptied": {"height_A": 3.42, "neighbours_A": {"Si": [2.51, 2.57, 2.59, 2.6, 2.65], "W": [2.58, 2.59, 2.6, 2.61, 2.62]}, "next_atom_beyond_those_A": 3.2, "Voronoi_volume_A3": 13.2}, "nearest_atom_to_that_site_now_A": 2.05, "over_the_lowest_form_eV": {"r²SCAN": 0.76}}, {"form": "G", "emptiest_Si_site_before_it_was_emptied": {"height_A": 3.86, "neighbours_A": {"W": [2.57, 2.61, 2.61, 2.62, 2.63], "Si": [2.57, 2.63, 2.63, 2.64, 2.65, 3.06, 3.21, 3.22, 3.24]}, "next_atom_beyond_those_A": 4.08, "Voronoi_volume_A3": 13.4}, "nearest_atom_to_that_site_now_A": 2.43, "over_the_lowest_form_eV": {"r²SCAN": 1.25}}, {"form": "H", "antisites": ["W on Si, 3.9 Å from the empty site"], "atoms_between_sites": ["Si"], "element_of_the_empty_site": "Si", "emptiest_Si_site_before_it_was_emptied": {"height_A": 0.0, "neighbours_A": {"Si": [2.4, 2.4, 2.57, 2.78, 2.78], "W": [2.47, 2.48, 2.48, 2.5]}, "next_atom_beyond_those_A": 3.38, "Voronoi_volume_A3": 13.2}, "nearest_atom_to_that_site_now_A": 1.45, "host_atoms_well_off_their_sites": 1, "over_the_lowest_form_eV": {"r²SCAN": 1.3}}], "main_hops": [{"hop": 1, "between_forms": ["B", "C"], "atoms_that_move_A": [["Si", 2.39]], "Si_at_the_top": {"height_A": 1.11, "neighbours_A": {"Si": [2.42, 2.43, 2.6], "W": [2.43, 2.46, 2.71]}, "next_atom_beyond_those_A": 3.08, "Voronoi_volume_A3": 16.8, "Bader_charge_e": -0.04}, "top_over_its_two_ends_eV": {"r²SCAN": [0.34, 0.24]}, "top_over_the_lowest_form_eV": {"r²SCAN": 0.36}}, {"hop": 2, "between_forms": ["C", "B"], "atoms_that_move_A": [["Si", 2.32]], "Si_at_the_top": {"height_A": 0.77, "neighbours_A": {"Si": [2.3], "W": [2.38, 2.5, 2.52]}, "next_atom_beyond_those_A": 3.03, "Voronoi_volume_A3": 17.7, "Bader_charge_e": -0.17}, "top_over_its_two_ends_eV": {"r²SCAN": [0.69, 0.79]}, "top_over_the_lowest_form_eV": {"r²SCAN": 0.81}}], "lowest_route_along_[1-20]": {"hops_in_a_repeat": 2, "repeat_A": {"[1-20]": 2.15, "[21-5]": 3.97}, "highest_hop": 2, "migration_barrier_eV": {"r²SCAN": 0.81, "PBEsol": 1.03, "RPBE": 0.88}}, "lowest_route_along_[21-5]": {"hops_in_a_repeat": 2, "repeat_A": {"[1-20]": 2.15, "[21-5]": 3.97}, "highest_hop": 2, "migration_barrier_eV": {"r²SCAN": 0.81, "PBEsol": 1.03, "RPBE": 0.88}}}], "result": {"in the perfect crystal": {"migration_barrier_eV": {"r²SCAN": 0.68, "PBEsol": 0.67, "RPBE": 0.62}}, "along [1-20]": {"migration_barrier_eV": {"r²SCAN": 0.81, "PBEsol": 1.03, "RPBE": 0.88}}, "along [21-5]": {"migration_barrier_eV": {"r²SCAN": 0.81, "PBEsol": 1.03, "RPBE": 0.88}}, "segregation_energy_eV_negative_if_bound": {"r²SCAN": -0.52, "PBEsol": -0.62, "RPBE": -0.47}, "easiest_direction_less_the_perfect_crystal_eV": {"r²SCAN": 0.12, "PBEsol": 0.36, "RPBE": 0.26}, "agreement": "The methods agree on the sign. In r²SCAN, PBEsol and RPBE the migration barrier is higher along the boundary. They span 0.24 eV, or 67% of the largest.", "log10_rates": {"about": "The common logarithm of (kT/h) exp(−E/kT), per second, with that migration barrier as E. The prefactor is assumed, and entropies and correlation are left out, so it may be off by a few powers of ten. It's for a defect that is already there.", "at_100_C": {"easiest direction": {"r²SCAN": 2.0, "PBEsol": -1.0, "RPBE": 1.0, "spread": 3.0}, "perfect crystal": {"r²SCAN": 3.7, "PBEsol": 3.8, "RPBE": 4.5, "spread": 0.8}}, "at_400_C": {"easiest direction": {"r²SCAN": 7.1, "PBEsol": 5.4, "RPBE": 6.6, "spread": 1.7}, "perfect crystal": {"r²SCAN": 8.1, "PBEsol": 8.1, "RPBE": 8.5, "spread": 0.4}}}}, "structures": {"of": "the Si vacancy, at the boundary, relaxed in r²SCAN", "cell_A": [[9.3358, 3.9674, 0.0], [-2.8725, 7.9348, 0.0], [0.0, 0.0, 25.8618]], "boundary_at_z_A": 12.93, "symbols": "W W W W W W W W W Si Si Si Si Si Si Si Si Si Si Si Si Si Si Si Si Si Si W W W W W W W W W W W W W W W W W W W W W W W W W W W W W W W W W W W W W W W W W W W W W Si Si Si Si Si Si Si Si Si Si Si Si Si Si Si Si Si Si Si Si Si Si Si Si Si Si Si Si Si Si Si Si Si Si Si Si Si Si Si Si Si Si Si Si Si Si Si Si Si Si Si Si Si Si Si Si Si Si Si Si Si Si Si Si Si Si Si Si Si Si Si Si Si Si Si Si Si Si Si Si Si Si Si Si Si Si Si Si Si", "lowest_form_A": [[5.83, -1.08, 0.0], [2.89, -0.89, 1.57], [2.89, -0.89, 24.29], [7.98, 2.88, 0.0], [5.04, 3.08, 1.57], [5.04, 3.08, 24.29], [10.14, 6.85, 0.0], [7.2, 7.05, 1.57], [7.2, 7.05, 24.29], [1.05, 0.14, 0.0], [3.85, -2.56, 0.0], [2.86, 1.69, 1.21], [5.04, 0.48, 1.99], [5.04, 0.48, 23.87], [2.86, 1.69, 24.65], [3.21, 4.11, 0.0], [6.0, 1.41, 0.0], [5.01, 5.66, 1.21], [7.2, 4.45, 1.99], [7.2, 4.45, 23.87], [5.01, 5.66, 24.65], [5.36, 8.08, 0.0], [8.16, 5.38, 0.0], [7.16, 9.62, 1.21], [9.35, 8.41, 1.99], [9.35, 8.41, 23.87], [7.16, 9.62, 24.65], [2.14, 3.31, 2.96], [4.31, -0.4, 4.35], [1.44, -0.13, 5.78], [5.75, 0.13, 7.18], [2.88, 0.4, 8.6], [5.05, -3.32, 9.99], [4.31, 0.87, 11.42], [1.34, 1.08, 12.93], [4.31, 0.87, 14.44], [5.05, -3.32, 15.88], [2.88, 0.39, 17.26], [5.75, 0.13, 18.68], [1.44, -0.13, 20.08], [4.31, -0.4, 21.51], [2.14, 3.31, 22.9], [4.3, 7.28, 2.96], [6.46, 3.57, 4.35], [3.6, 3.84, 5.78], [7.9, 4.09, 7.17], [5.03, 4.36, 8.63], [7.21, 0.65, 9.99], [6.48, 4.86, 11.38], [3.5, 5.12, 12.93], [6.48, 4.85, 14.48], [7.21, 0.65, 15.87], [5.03, 4.36, 17.24], [7.9, 4.09, 18.69], [3.6, 3.84, 20.08], [6.46, 3.57, 21.51], [4.3, 7.28, 22.9], [6.45, 11.25, 2.96], [8.62, 7.54, 4.35], [5.75, 7.8, 5.78], [10.06, 8.06, 7.17], [7.19, 8.33, 8.6], [9.36, 4.62, 9.98], [8.62, 8.81, 11.37], [5.67, 9.02, 12.93], [8.62, 8.81, 14.49], [9.36, 4.61, 15.89], [7.19, 8.33, 17.27], [10.06, 8.06, 18.69], [5.75, 7.8, 20.08], [8.62, 7.54, 21.51], [6.45, 11.25, 22.9], [5.06, -2.06, 2.46], [2.13, 0.74, 3.43], [4.32, 2.17, 3.87], [4.31, -2.95, 4.86], [1.45, 2.44, 5.28], [3.59, 1.27, 6.26], [3.6, -1.27, 6.72], [5.74, -2.44, 7.69], [2.89, 2.94, 8.14], [2.87, -2.18, 9.09], [5.06, -0.73, 9.56], [2.15, 2.07, 10.63], [2.16, -0.46, 10.96], [4.32, -1.7, 11.72], [6.18, -0.17, 12.93], [4.32, -1.7, 14.15], [2.16, -0.46, 14.9], [2.16, 2.07, 15.23], [5.06, -0.73, 16.3], [2.87, -2.18, 16.77], [2.89, 2.94, 17.72], [5.75, -2.44, 18.17], [3.6, -1.27, 19.14], [3.59, 1.27, 19.6], [1.45, 2.44, 20.58], [4.31, -2.95, 21.01], [4.32, 2.17, 21.99], [2.14, 0.74, 22.43], [5.06, -2.06, 23.4], [7.22, 1.9, 2.46], [4.29, 4.71, 3.44], [6.47, 6.14, 3.87], [6.46, 1.02, 4.86], [3.6, 6.41, 5.29], [5.74, 5.23, 6.26], [5.75, 2.7, 6.73], [7.9, 1.53, 7.68], [5.04, 6.91, 8.12], [5.02, 1.8, 9.12], [7.21, 3.22, 9.54], [4.29, 6.01, 10.51], [4.23, 3.45, 11.14], [6.46, 2.28, 11.74], [8.35, 3.83, 12.93], [5.5, 6.52, 12.93], [6.47, 2.28, 14.13], [4.24, 3.45, 14.72], [4.29, 6.01, 15.36], [7.21, 3.22, 16.32], [5.02, 1.8, 16.74], [5.04, 6.91, 17.74], [7.9, 1.53, 18.18], [5.75, 2.7, 19.14], [5.74, 5.23, 19.6], [3.6, 6.41, 20.58], [6.46, 1.02, 21.0], [6.47, 6.14, 21.99], [4.29, 4.71, 22.42], [7.22, 1.9, 23.4], [9.37, 5.87, 2.46], [6.44, 8.68, 3.43], [8.63, 10.11, 3.87], [8.62, 4.98, 4.86], [5.76, 10.37, 5.28], [7.9, 9.2, 6.25], [7.91, 6.66, 6.72], [10.06, 5.49, 7.68], [7.2, 10.88, 8.11], [7.19, 5.76, 9.09], [9.39, 7.18, 9.53], [6.45, 9.99, 10.51], [6.47, 7.45, 10.95], [8.66, 6.24, 11.71], [10.54, 7.73, 12.93], [7.65, 10.49, 12.93], [8.66, 6.24, 14.15], [6.47, 7.45, 14.91], [6.45, 9.99, 15.35], [9.39, 7.18, 16.34], [7.19, 5.76, 16.77], [7.2, 10.88, 17.75], [10.06, 5.49, 18.18], [7.91, 6.66, 19.15], [7.9, 9.2, 19.61], [5.76, 10.37, 20.58], [8.62, 4.98, 21.01], [8.63, 10.11, 21.99], [6.44, 8.68, 22.43], [9.37, 5.87, 23.41]], "top_of_the_easiest_route_A": [[5.83, -1.08, 0.0], [2.89, -0.89, 1.57], [2.89, -0.89, 24.29], [7.98, 2.88, 0.0], [5.04, 3.08, 1.57], [5.04, 3.08, 24.29], [10.14, 6.85, 0.0], [7.2, 7.05, 1.57], [7.2, 7.05, 24.29], [1.05, 0.14, 0.0], [3.85, -2.56, 0.0], [2.86, 1.69, 1.21], [5.04, 0.48, 1.99], [5.04, 0.48, 23.87], [2.86, 1.69, 24.65], [3.21, 4.11, 0.0], [6.0, 1.41, 0.0], [5.01, 5.66, 1.21], [7.2, 4.45, 1.99], [7.2, 4.45, 23.87], [5.01, 5.66, 24.65], [5.36, 8.08, 0.0], [8.16, 5.38, 0.0], [7.16, 9.62, 1.21], [9.35, 8.41, 1.99], [9.35, 8.41, 23.87], [7.16, 9.62, 24.65], [2.13, 3.31, 2.96], [4.29, -0.41, 4.34], [1.41, -0.14, 5.76], [5.71, 0.11, 7.15], [2.82, 0.37, 8.54], [4.99, -3.34, 9.97], [4.11, 0.85, 11.28], [1.34, 1.08, 12.92], [4.34, 0.94, 14.48], [5.09, -3.3, 15.89], [2.93, 0.4, 17.27], [5.78, 0.14, 18.7], [1.47, -0.12, 20.09], [4.33, -0.39, 21.52], [2.16, 3.32, 22.91], [4.29, 7.28, 2.96], [6.45, 3.56, 4.34], [3.57, 3.83, 5.76], [7.86, 4.08, 7.17], [4.99, 4.35, 8.58], [7.16, 0.61, 9.94], [6.41, 4.9, 11.4], [3.51, 4.97, 12.92], [6.52, 4.87, 14.48], [7.26, 0.67, 15.92], [5.08, 4.38, 17.27], [7.94, 4.11, 18.71], [3.63, 3.84, 20.09], [6.49, 3.57, 21.52], [4.31, 7.28, 22.9], [6.44, 11.24, 2.96], [8.6, 7.53, 4.34], [5.72, 7.79, 5.77], [10.02, 8.05, 7.15], [7.15, 8.32, 8.58], [9.3, 4.6, 9.98], [8.58, 8.81, 11.35], [5.76, 9.04, 12.95], [8.7, 8.83, 14.49], [9.41, 4.63, 15.9], [7.24, 8.34, 17.26], [10.09, 8.07, 18.7], [5.78, 7.81, 20.09], [8.64, 7.54, 21.52], [6.47, 11.25, 22.91], [5.06, -2.07, 2.45], [2.12, 0.74, 3.43], [4.3, 2.17, 3.86], [4.28, -2.96, 4.84], [1.42, 2.43, 5.27], [3.56, 1.26, 6.23], [3.56, -1.29, 6.69], [5.71, -2.46, 7.66], [2.85, 2.94, 8.1], [2.84, -2.19, 9.06], [5.0, -0.77, 9.5], [2.07, 2.06, 10.45], [2.07, -0.52, 10.91], [4.34, -1.67, 11.72], [3.32, 2.54, 12.91], [4.45, -1.64, 14.11], [2.22, -0.47, 14.9], [2.21, 2.06, 15.36], [5.12, -0.72, 16.31], [2.93, -2.16, 16.78], [2.93, 2.96, 17.75], [5.78, -2.43, 18.18], [3.64, -1.26, 19.15], [3.62, 1.28, 19.62], [1.48, 2.45, 20.59], [4.33, -2.94, 21.02], [4.34, 2.18, 21.99], [2.15, 0.75, 22.43], [5.07, -2.06, 23.41], [7.21, 1.9, 2.45], [4.28, 4.7, 3.43], [6.46, 6.14, 3.87], [6.44, 1.01, 4.85], [3.58, 6.4, 5.27], [5.72, 5.22, 6.25], [5.72, 2.69, 6.72], [7.85, 1.53, 7.68], [4.99, 6.9, 8.12], [4.98, 1.77, 9.07], [7.1, 3.18, 9.66], [4.22, 6.02, 10.55], [4.37, 3.43, 10.97], [6.26, 1.34, 12.16], [8.27, 3.76, 12.79], [5.3, 6.59, 12.97], [6.63, 2.33, 14.2], [4.36, 3.49, 14.88], [4.32, 6.05, 15.31], [7.27, 3.25, 16.37], [5.08, 1.81, 16.78], [5.08, 6.92, 17.76], [7.94, 1.54, 18.2], [5.78, 2.71, 19.15], [5.78, 5.24, 19.62], [3.63, 6.42, 20.58], [6.48, 1.02, 21.01], [6.49, 6.15, 21.99], [4.3, 4.72, 22.43], [7.23, 1.91, 23.41], [9.36, 5.87, 2.46], [6.43, 8.67, 3.43], [8.61, 10.1, 3.86], [8.59, 4.97, 4.86], [5.73, 10.36, 5.28], [7.86, 9.19, 6.24], [7.87, 6.65, 6.71], [10.01, 5.48, 7.66], [7.14, 10.86, 8.11], [7.12, 5.73, 9.09], [9.31, 7.18, 9.5], [6.36, 9.97, 10.5], [6.43, 7.43, 10.97], [8.62, 6.24, 11.71], [10.47, 7.8, 12.85], [7.68, 10.49, 12.95], [8.7, 6.23, 14.15], [6.51, 7.46, 14.88], [6.49, 10.01, 15.37], [9.43, 7.2, 16.34], [7.22, 5.77, 16.78], [7.24, 10.89, 17.76], [10.1, 5.51, 18.19], [7.94, 6.67, 19.15], [7.93, 9.21, 19.62], [5.78, 10.38, 20.59], [8.64, 4.99, 21.02], [8.64, 10.11, 21.99], [6.46, 8.68, 22.43], [9.38, 5.88, 23.42]]}, "run_times": ["search for forms and paths on the learned potential PET-MAD (161 atoms): 4,021 s on 16 vCPUs (AMD EPYC).", "r²SCAN relaxations of forms, paths and saddles in the DFT code, 15 runs (80 to 161 atoms): 105 to 895 s each on 8 vCPUs (AMD EPYC).", "search for forms and paths on the learned potential PET-MAD, 6 runs (80 to 161 atoms): 2 to 1,022 s each on 8 vCPUs (AMD EPYC, Intel Xeon).", "r²SCAN single point, with a search for lower electronic states, in the DFT code, 5 runs (161 to 162 atoms): 24 to 43 s each on one H200.", "r²SCAN single point, with a search for lower electronic states, in the DFT code, 8 runs (161 to 432 atoms): 27 to 51 s each on one H100.", "PBEsol stresses of the perfect crystal, for its lattice, in the DFT code (3 atoms): 22 s on 16 vCPUs (AMD EPYC).", "PBEsol single point, with a search for lower electronic states, in the DFT code, 3 runs (161 to 432 atoms): 19 to 29 s each on one H100.", "PBEsol single point, with a search for lower electronic states, in the DFT code, 3 runs (161 to 162 atoms): 15 to 19 s each on one H200.", "RPBE stresses of the perfect crystal, for its lattice, in the DFT code (3 atoms): 25 s on 16 vCPUs (AMD EPYC).", "RPBE single point, with a search for lower electronic states, in the DFT code, 5 runs (161 to 432 atoms): 17 to 31 s each on one H100.", "RPBE single point, with a search for lower electronic states, in the DFT code (161 atoms): 16 s on one H200.", "r²SCAN single point, with a search for lower electronic states, in the DFT code, 10 runs (80 to 81 atoms): 179 to 305 s each on 8 vCPUs (AMD EPYC).", "PBEsol single point, with a search for lower electronic states, in the DFT code, 4 runs (80 to 81 atoms): 87 to 138 s each on 8 vCPUs (AMD EPYC).", "RPBE single point, with a search for lower electronic states, in the DFT code, 4 runs (80 to 81 atoms): 111 to 132 s each on 8 vCPUs (AMD EPYC).", "r²SCAN relaxation (80 atoms): 51 s on 8 vCPUs (AMD EPYC).", "r²SCAN relaxation (431 atoms): 18 s on one H100."]}